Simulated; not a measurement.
{"material": "P3₁21 Se(10-10) on Cmc2₁ Si₂N₂O(010)", "family": "junctions of semiconductors and insulators", "design": {"substrate": "Si2N2O", "film": "Se", "fit": 1}, "method": "One abrupt interface between two stoichiometric slabs in vacuum, at 0 K, with the film strained to the substrate. Indices are on the axes of each space group's standard setting. Each crystal was relaxed beforehand in r²SCAN+rVV10 in VASP. The learned potential PET-MAD ranked its faces and endings, and with D3 chose the arrangement, and but for magnetic metals and some other magnets set the film's thinning and inner displacements and each slab's far face, which DFT holds as they are. r²SCAN+rVV10 in our DFT code (PAW, 480 eV, dipole correction) relaxed up to 6 Å on each side of the interface, and the same atoms of each slab alone, for up to three pairs of endings. The values are those of the pair with the highest work of separation less the cost of its two cuts, which is the potential's less what the bare slabs gain in DFT. Band edges are those of the unstrained bulk crystals in HSE06, plus any spin–orbit shift from r²SCAN in VASP, lined up by the atoms' potentials in each slab's middle, and followed to the interface along any field there.", "check_against_measurements": {"summary": "The valence offsets were compared with published measurements on 103 pairs, whatever face was measured, and the conduction offsets on 40, many of them derived from measured gaps. They were 0.91 and 0.93 eV off (root mean square). Half of the valence offsets were within 0.38 eV, but 19 missed by over 1 eV, and the worst by 3.9 eV. Sorted afterwards, those with a face that is said to be made neutral by a partly filled plane, or with a warning of a field, did no better than predicting no change, and those with a gap of over 6 eV were about 1.2 eV off. The work and the dipole are unchecked. About a fifth of the library was added after this comparison: most of its magnets, ordered alloys and semimetals, every crystal of over 24 atoms, and those with Pr, Nd or a noble gas.", "properties": {"valence offset": {"bar": "missed, with a mean error in a change of 0.92 eV, against a bar of 0.35 and 1.76 for predicting no change", "least_change_taken_as_resolved": "0.95 eV"}, "conduction offset": {"bar": "missed, with a mean error in a change of 0.70 eV, against a bar of 0.35 and 1.42 for predicting no change", "least_change_taken_as_resolved": "0.95 eV"}}}, "warnings": ["Nothing tests how far the two crystals would react in time, or whether this interface could be grown. Other faces, endings or oxygen contents can give very different values."], "substrate": {"formula": "Si2N2O", "space_group": "Cmc2_1", "lattice_lengths_A": [8.874, 5.489, 4.849], "face": "(010)", "cells_in_the_ending": 1, "outer_planes_before_relaxing": "Si₂N₂, O at 0.5 Å, O at 0.9 Å, Si₂N₂ at 1.3 Å", "on_the_relaxed_bare_face": "each element's outermost atom lies at a depth of 0.0 Å for N, 0.0 Å for O and 0.4 Å for Si", "hse06_gap_eV": 6.65, "r2scan_rvv10_gap_without_spin_orbit_coupling_eV": 5.54, "spin_orbit_coupling_included": false, "bare_ionisation_energy_eV": 7.92, "bare_electron_affinity_eV": 1.27}, "film": {"formula": "Se", "space_group": "P3_121", "lattice_lengths_A": [4.312, 4.312, 5.031], "face": "(10-10)", "cells_in_the_ending": 1, "outer_planes_before_relaxing": "Se, Se at 0.9 Å, Se at 1.7 Å", "note": "The lattice lengths are the unstrained crystal's, and the bare levels the strained film's.", "hse06_gap_eV": 1.57, "r2scan_rvv10_gap_without_spin_orbit_coupling_eV": 1.09, "spin_orbit_coupling_included": true, "bare_ionisation_energy_eV": 5.35, "bare_electron_affinity_eV": 3.78}, "fit": "2 cells of Se(10-10) on 1 of Si₂N₂O(010), with [0001] along [001], in 43.0 Å² and 106 atoms; the film is strained by +2.9% and −3.6% in the plane and +1.2% along its normal", "values": {"valence_offset_eV": 1.31, "conduction_offset_eV": -3.76, "work_of_separation_J_per_m2": 0.67, "shortest_distance_across_A": 2.53, "interface_dipole_eV": -1.25, "alignment": "straddling (type I), with the lower conduction edge in Se and the higher valence edge in Se"}, "standard_errors": {}, "definitions": {"valence_offset_eV": "The film's valence edge less the substrate's.", "conduction_offset_eV": "The film's conduction edge less the substrate's.", "work_of_separation_J_per_m2": "The energy to part the interface into two relaxed slabs, with the film still strained.", "shortest_distance_across_A": "The shortest distance between an atom of the substrate and one of the film.", "interface_dipole_eV": "How far joining raises the film's levels against the substrate's, from where a common vacuum level puts them."}, "search": ["the learned potential PET-MAD, with D3's dispersion, relaxed 32 placings of 2 pairs of endings, and has a work of separation of 0.72 J/m² for this one", "Si₂N₂O ends, before relaxing and in one cell of its face, in Si₂N₂, O at 0.5 Å, O at 0.9 Å, Si₂N₂ at 1.3 Å", "Se ends, before relaxing and in one cell of its face, in Se, Se at 0.9 Å, Se at 1.7 Å", "Se is chiral, and the search may have laid it in either hand"], "other_endings": ["in the same DFT with Si₂N₂O ending in O, Si₂N₂ at 0.4 Å, Si₂N₂ at 1.9 Å, O at 2.3 Å, which ranks 0.15 J/m² behind: valence offset +1.00 eV, conduction offset −4.07 eV, dipole −1.06 eV and work of separation 0.72 J/m², with a bare ionisation energy of 7.41 eV for Si₂N₂O and Se–Si nearest across (its joined cell's furthest atom, of Se, moved 0.35 Å)"], "bonding": "shortest distance across 2.53 Å (Se–Si, the film's atom first); contacts within 1.17 times their covalent radii and 0.7 Å of both atoms' shortest: Se–Si 4.6 per nm² at 2.53–2.58 Å", "structure": {"cell_A": [[4.849, 0.0, 0.0], [0.0, 8.874, 0.0], [0.0, 0.0, 53.76]], "symbols": "N N Si Si O O Si Si N N N N Si Si O O Si Si N N N N Si Si O O Si Si N N N N Si Si O O Si Si N N N N Si Si O O Si Si N N N N Si Si O O Si Si N N N N Si Si O O Si Si N N Se Se Se Se Se Se Se Se Se Se Se Se Se Se Se Se Se Se Se Se Se Se Se Se Se Se Se Se Se Se Se Se Se Se Se Se", "substrate_atoms": 70, "positions_from_the_learned_potential_A": [[3.15, 6.3, 6.56], [3.15, 2.57, 6.57], [4.65, 5.89, 6.92], [4.65, 2.98, 6.92], [0.42, 4.44, 6.55], [2.53, 0.0, 7.46], [2.44, 7.27, 7.73], [2.44, 1.61, 7.73], [0.77, 6.82, 7.94], [0.77, 2.06, 7.95], [3.17, 1.9, 9.31], [3.17, 6.98, 9.31], [4.85, 1.57, 9.44], [4.85, 7.3, 9.44], [0.31, 8.87, 9.68], [2.67, 4.44, 10.18], [2.43, 2.86, 10.53], [2.43, 6.02, 10.53], [0.75, 2.5, 10.68], [0.75, 6.38, 10.68], [3.17, 6.37, 12.04], [3.17, 2.51, 12.04], [4.85, 6.0, 12.19], [4.85, 2.87, 12.19], [0.25, 4.44, 12.53], [2.68, 0.0, 12.94], [2.42, 7.31, 13.28], [2.42, 1.57, 13.28], [0.75, 6.94, 13.42], [0.75, 1.93, 13.42], [3.17, 1.93, 14.79], [3.17, 6.94, 14.79], [4.85, 1.57, 14.94], [4.85, 7.31, 14.94], [0.25, 0.0, 15.28], [2.68, 4.44, 15.68], [2.42, 2.87, 16.02], [2.42, 6.0, 16.02], [0.75, 2.51, 16.17], [0.75, 6.37, 16.17], [3.17, 6.37, 17.53], [3.17, 2.51, 17.53], [4.85, 6.0, 17.68], [4.85, 2.87, 17.68], [0.25, 4.44, 18.02], [2.68, 0.0, 18.43], [2.42, 7.31, 18.77], [2.42, 1.57, 18.77], [0.75, 6.94, 18.91], [0.75, 1.93, 18.91], [3.18, 1.94, 20.27], [3.17, 6.93, 20.27], [0.0, 1.58, 20.43], [4.84, 7.3, 20.43], [0.24, 8.87, 20.75], [2.7, 4.43, 21.23], [2.43, 2.86, 21.53], [2.41, 6.01, 21.52], [0.76, 2.52, 21.64], [0.74, 6.35, 21.63], [3.17, 6.45, 23.01], [3.21, 2.41, 23.02], [0.0, 6.05, 23.19], [0.03, 2.85, 23.19], [0.13, 4.45, 23.45], [2.75, 8.86, 24.26], [2.29, 7.31, 24.2], [2.33, 1.56, 24.23], [0.7, 6.98, 24.39], [0.77, 1.99, 24.41], [1.97, 0.03, 47.21], [0.33, 7.45, 46.4], [3.58, 0.05, 45.48], [1.9, 6.7, 43.29], [0.28, 0.79, 42.41], [3.5, 6.72, 41.55], [1.88, 0.07, 39.51], [0.28, 7.44, 38.63], [3.5, 0.06, 37.77], [1.88, 6.72, 35.73], [0.28, 0.79, 34.85], [3.5, 6.72, 33.99], [1.88, 0.07, 31.95], [0.27, 7.45, 31.07], [3.49, 0.04, 30.21], [1.86, 6.62, 27.95], [0.3, 0.77, 27.25], [3.62, 6.95, 26.31], [1.97, 4.46, 47.21], [0.33, 3.01, 46.4], [3.58, 4.48, 45.48], [1.9, 2.26, 43.29], [0.28, 5.23, 42.41], [3.5, 2.28, 41.55], [1.88, 4.51, 39.51], [0.28, 3.01, 38.63], [3.5, 4.5, 37.77], [1.88, 2.29, 35.73], [0.28, 5.23, 34.85], [3.5, 2.28, 33.99], [1.88, 4.51, 31.95], [0.28, 3.0, 31.07], [3.5, 4.48, 30.22], [1.85, 2.34, 27.95], [0.32, 5.18, 27.01], [3.59, 2.33, 26.23]], "relaxed_positions_A": [[3.15, 6.3, 6.56], [3.15, 2.57, 6.57], [4.65, 5.89, 6.92], [4.65, 2.98, 6.92], [0.42, 4.44, 6.55], [2.53, 0.0, 7.46], [2.44, 7.27, 7.73], [2.44, 1.61, 7.73], [0.77, 6.82, 7.94], [0.77, 2.06, 7.95], [3.17, 1.9, 9.31], [3.17, 6.98, 9.31], [4.85, 1.57, 9.44], [4.85, 7.3, 9.44], [0.31, 8.87, 9.68], [2.67, 4.44, 10.18], [2.43, 2.86, 10.53], [2.43, 6.02, 10.53], [0.75, 2.5, 10.68], [0.75, 6.38, 10.68], [3.17, 6.37, 12.04], [3.17, 2.51, 12.04], [4.85, 6.0, 12.19], [4.85, 2.87, 12.19], [0.25, 4.44, 12.53], [2.68, 0.0, 12.94], [2.42, 7.31, 13.28], [2.42, 1.57, 13.28], [0.75, 6.94, 13.42], [0.75, 1.93, 13.42], [3.17, 1.93, 14.79], [3.17, 6.94, 14.79], [4.85, 1.57, 14.94], [4.85, 7.31, 14.94], [0.25, 0.0, 15.28], [2.68, 4.44, 15.68], [2.42, 2.87, 16.02], [2.42, 6.0, 16.02], [0.75, 2.51, 16.17], [0.75, 6.37, 16.17], [3.17, 6.37, 17.53], [3.17, 2.51, 17.53], [4.85, 6.0, 17.68], [4.85, 2.87, 17.68], [0.25, 4.44, 18.02], [2.68, 0.0, 18.43], [2.42, 7.31, 18.77], [2.42, 1.57, 18.77], [0.75, 6.94, 18.91], [0.75, 1.93, 18.91], [3.18, 1.93, 20.28], [3.17, 6.94, 20.28], [0.0, 1.57, 20.43], [4.84, 7.3, 20.43], [0.25, 8.87, 20.78], [2.71, 4.43, 21.26], [2.43, 2.86, 21.53], [2.41, 6.01, 21.52], [0.75, 2.52, 21.65], [0.73, 6.35, 21.65], [3.16, 6.46, 23.02], [3.2, 2.4, 23.03], [-0.01, 6.04, 23.2], [0.02, 2.86, 23.2], [0.12, 4.45, 23.5], [2.74, 8.86, 24.32], [2.28, 7.32, 24.19], [2.32, 1.56, 24.23], [0.7, 6.97, 24.42], [0.76, 2.0, 24.44], [2.01, 0.03, 47.14], [0.37, 7.45, 46.33], [3.61, 0.05, 45.41], [1.94, 6.71, 43.22], [0.32, 0.79, 42.34], [3.54, 6.72, 41.48], [1.92, 0.07, 39.44], [0.32, 7.45, 38.56], [3.54, 0.07, 37.7], [1.92, 6.73, 35.66], [0.32, 0.79, 34.78], [3.54, 6.72, 33.92], [1.92, 0.07, 31.88], [0.31, 7.45, 31.0], [3.54, 0.08, 30.14], [1.96, 6.62, 27.97], [0.39, 0.77, 27.29], [3.72, 6.92, 26.29], [2.01, 4.47, 47.14], [0.37, 3.01, 46.33], [3.61, 4.49, 45.41], [1.94, 2.27, 43.22], [0.32, 5.23, 42.34], [3.54, 2.29, 41.48], [1.92, 4.51, 39.44], [0.32, 3.01, 38.56], [3.54, 4.5, 37.7], [1.92, 2.29, 35.66], [0.32, 5.23, 34.78], [3.54, 2.29, 33.92], [1.92, 4.51, 31.88], [0.32, 3.0, 31.0], [3.55, 4.51, 30.15], [1.96, 2.33, 27.98], [0.39, 5.17, 27.07], [3.68, 2.31, 26.22]], "largest_force_eV_per_A": 0.061}, "run_times": ["structure search with the learned potential PET-MAD and D3 (106 atoms): 396 s on 16 vCPUs (AMD EPYC).", "r²SCAN+rVV10 potentials and edges of a bulk crystal in our DFT code, 2 runs (3 to 10 atoms): 12 to 14 s each on 16 vCPUs (AMD EPYC, Intel Xeon).", "HSE06 band edges of a bulk crystal in our DFT code, 2 runs (3 to 10 atoms): 7 to 12 s each on 16 vCPUs (AMD EPYC).", "r²SCAN+rVV10 relaxation of a slab in our DFT code, 5 runs (36 to 106 atoms): 39 to 284 s each on 16 vCPUs (AMD EPYC, Intel Xeon).", "r²SCAN+rVV10 single point of a slab in our DFT code, 5 runs (36 to 106 atoms): 29 to 397 s each on 16 vCPUs (AMD EPYC, Intel Xeon)."]}